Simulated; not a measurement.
{"formula": "AuIrS2", "space_group": "R-3m", "property": "elastic stiffness", "method": {"name": "r²SCAN, from the stresses under strains of about 1% with the atoms relaxed, at 0 K", "program": "dft", "known_error": "In our tests of r²SCAN on semiconductors and insulators without moments, the bulk modulus was typically 6% from the measured one (167 crystals), and the shear modulus 4%, mostly too high (57)."}, "notes": ["The constants are the independent ones, in Voigt's notation, with x along a and y in the plane of a and b.", "The first three moduli are a polycrystal's, as Hill's means of Reuss's and Voigt's bounds, and they give the sound speeds and the Debye temperature. The hydrostatic bulk modulus is a single crystal's, in the limit of zero pressure. The minimum conductivity is Cahill's estimate of what vibrations alone would carry in the same solid fully disordered, at high temperature, and isn't the crystal's.", "An elastically stable crystal can still have unstable vibrations.", "The values leave out spin–orbit coupling.", "The remaining notes are on the crystal's structure and ground state.", "The gap in r²SCAN is typically 20 to 30% too narrow, by our tests."], "caution": "Some of these results are doubtful; see the notes after them.", "structure": {"cell": {"a": 3.581, "c": 20.761}, "sites": [["Au", "3a", 0, 0, 0], ["Ir", "3b", 0, 0, 0.5], ["S", "6c", 0, 0, 0.1109]], "relaxed_in": "r²SCAN", "starting_structure": "a guess, made by putting other elements into a known structure and scaling its cell"}, "values": {"bulk_modulus_GPa": 130, "shear_modulus_GPa": 40.7, "young_modulus_GPa": 111, "poisson_ratio": 0.36, "elastically_stable": true, "elastic_constants_GPa": {"C11": 180, "C12": 72.9, "C13": 97.1, "C33": 336, "C44": 20.7, "C14": -3.1}, "density_g_per_cm3": 9.79, "hydrostatic_bulk_modulus_GPa": 123, "bulk_modulus_bounds_GPa": [123, 137], "shear_modulus_bounds_GPa": [33.9, 47.6], "universal_anisotropy_index": 2.1, "bulk_over_shear_modulus": 3.19, "young_moduli_along_x_y_z_GPa": [138, 138, 261], "linear_compressibilities_along_x_y_z_per_TPa": [3.61, 3.61, 0.89], "longitudinal_sound_speed_km_per_s": 4.34, "transverse_sound_speed_km_per_s": 2.04, "mean_sound_speed_km_per_s": 2.3, "debye_temperature_K": 255, "minimum_lattice_thermal_conductivity_W_per_m_K": 0.65}, "ground_state": {"method": "r²SCAN", "program": "dft", "energy_above_hull_meV_per_atom": 0, "magnetic_order": "none"}, "notes_on_the_results": {"notes": ["The crystal is so anisotropic that its polycrystal's shear modulus, and what follows from that, is only a rough guide.", "The remaining notes are on the crystal's structure and ground state.", "The crystal's relaxation began in space group P2_1/m with 8 atoms in the primitive cell, and ended within 0.03 Å of the higher symmetry of space group R-3m."]}, "run_times": {"this_property": ["r²SCAN relaxation in a fixed cell for the elastic constants, 5 runs (4 atoms, 256 k-points): from 9 s (1 step) to 20 s (3 steps) on 4 vCPUs (Intel Xeon), summing to 86 s."]}}